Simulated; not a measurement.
{"series": "Clusters of 6 atoms on TiN(111), with a full layer of O in the places of the next N", "what_changes": "the metal", "about": "These values are gathered from the members' own records, and the series may have further members that aren't given here. A pair of members is compared in the methods that have both. The methods disagree on it if two put it in opposite orders, each by more than any stated margin, and it's otherwise too close to tell if one is within that margin. Signs are counted likewise. A percentage is null where the mean size is within the margin. Agreement between methods doesn't show that they're right.", "quantities": [{"quantity": "binding per atom, against lone adatoms, in eV", "methods_and_checks": ["Slab DFT in our DFT code, on the lowest flat and heaped clusters that a search with learned potentials and DFT found. Each semilocal method relaxed those, and any hybrid's or VASP's values are single points. A positive binding is a gain. One that breaks or much stretches a bond of the slab counts as reacted, and is used only where no other was found, or where most clusters react. A cluster is heaped if an atom sits on top of others, or stands over 1.2 Å above one and clearly further from the slab, so an upright one counts. Any other is called flat, and can be tilted, puckered or even three-dimensional. Either may be a saddle. This method missed our own marks against measurements. In r²SCAN+rVV10, dimers' binding on metals had a median error of 47% (0.09 eV; always guessing the measured median gives 34%), too strong in 6 of 14, with the right sign in 10 of 11 changes over 0.1 eV. Lone atoms' binding, nearly all on metals, had a median error of 26% (0.53 eV; always guessing the measured median gives 15%), too strong in 21 of 26, with the right sign in 48 of 62 changes over 0.1 eV. Whether the flat cluster of six is the lower gave the observed wetting in 50 of 59 pairs, and wrongly said 'wets' in 9 and 'does not wet' in 0, while guessing that metals alone are wetted gets 50. No nitride, silica or passivated face was among these. The search can miss a form's lowest cluster, and the slab, its mesh or a sheet's cell can be too small. A search of twice the effort from another seed, on 25 random pairs whose surface mostly stays intact, ended over 0.1 eV lower for 8 of 129 structures and as much higher for 1 (by at most 1.2 eV, or 11% of that one's binding against free atoms). It found 6 forms that the first hadn't, and missed 3. With a denser mesh (and a metal one layer thicker) or a wider sheet, the binding per atom of 12 clusters of four against free atoms moved by at most 0.09 eV (2%). Heaped less flat moved by at most 0.11 eV (10% of its mean size), but for one case whose new search missed the lowest heap, by 2.0 eV."], "members": [{"member": "Ag", "r²SCAN+rVV10": 0.75, "RPBE": 0.68, "PBEsol": 0.82}, {"member": "Al", "note": "Its flat form's atoms differ in height by 1.2 Å, so that form isn't a level layer. Its own record lists doubts.", "r²SCAN+rVV10": -0.26, "RPBE": -0.16, "PBEsol": -0.21}, {"member": "Au", "note": "Its own record lists doubts.", "r²SCAN+rVV10": 1.78, "RPBE": 1.63, "PBEsol": 1.82}, {"member": "Co", "note": "Its own record lists doubts.", "r²SCAN+rVV10": 0.29, "RPBE": 0.47}, {"member": "Cu", "note": "Its flat form's atoms differ in height by 1.1 Å, so that form isn't a level layer.", "r²SCAN+rVV10": 0.78, "RPBE": 0.9, "PBEsol": 0.73}, {"member": "Fe", "note": "Its own record lists doubts.", "r²SCAN+rVV10": 0.36, "RPBE": 0.41}, {"member": "Ir", "note": "Its own record lists doubts.", "r²SCAN+rVV10": 3.0, "RPBE": 3.08, "PBEsol": 3.12}, {"member": "Mn", "note": "Its own record lists doubts.", "r²SCAN+rVV10": -0.06, "RPBE": -0.1, "PBEsol": -0.19}, {"member": "Mo", "note": "Its own record lists doubts.", "r²SCAN+rVV10": 0.91, "RPBE": 0.95, "PBEsol": 0.72}, {"member": "Nb", "note": "Its own record lists doubts.", "r²SCAN+rVV10": 0.05, "RPBE": 0.01, "PBEsol": -0.13}, {"member": "Ni", "note": "Its own record lists doubts.", "r²SCAN+rVV10": 0.66, "RPBE": 0.67}, {"member": "Pd", "note": "Its own record lists doubts.", "r²SCAN+rVV10": 0.88, "RPBE": 0.9, "PBEsol": 0.91}, {"member": "Pt", "note": "A reacted structure lies 1.8 eV lower in r²SCAN+rVV10. Its own record lists doubts.", "r²SCAN+rVV10": 2.12, "PBEsol": 2.17}, {"member": "Rh", "note": "Its own record lists doubts.", "r²SCAN+rVV10": 1.19, "RPBE": 1.46, "PBEsol": 1.0}, {"member": "Ru", "note": "Its own record lists doubts.", "r²SCAN+rVV10": 1.2, "RPBE": 1.63, "PBEsol": 1.4}, {"member": "Sb", "note": "Its flat form's atoms differ in height by 1.0 Å, so that form isn't a level layer.", "r²SCAN+rVV10": 1.8, "RPBE": 1.75, "PBEsol": 1.67}, {"member": "Ta", "note": "A reacted structure lies 2.5 eV lower in r²SCAN+rVV10. Its own record lists doubts.", "r²SCAN+rVV10": 0.29, "RPBE": 0.17, "PBEsol": 0.11}, {"member": "Ti", "note": "Its own record lists doubts.", "r²SCAN+rVV10": -0.81, "RPBE": -0.93, "PBEsol": -0.85}, {"member": "W", "note": "Its own record lists doubts.", "r²SCAN+rVV10": 1.44, "RPBE": 1.32, "PBEsol": 1.13}, {"member": "Zn", "note": "Its own record lists doubts.", "r²SCAN+rVV10": 0.85, "RPBE": 0.27, "PBEsol": 0.81}], "agreement": {"margin": 0.04, "RPBE against r²SCAN+rVV10": {"on_each_member's_sign": {"agree": 18, "disagree": 0, "too_close_to_tell": 1}, "on_each_pair's_order": {"agree": 154, "disagree": 8, "too_close_to_tell": 9}, "mean_difference": 0.000526, "mean_absolute_difference_as_percent_of_the_mean_size": 14.9, "mean_absolute_difference_in_changes_between_members_as_percent_of_their_mean_size": 22.1}, "PBEsol against r²SCAN+rVV10": {"on_each_member's_sign": {"agree": 16, "disagree": 1}, "on_each_pair's_order": {"agree": 125, "disagree": 3, "too_close_to_tell": 8}, "mean_difference": -0.0518, "mean_absolute_difference_as_percent_of_the_mean_size": 11.0, "mean_absolute_difference_in_changes_between_members_as_percent_of_their_mean_size": 14.5}}}, {"quantity": "energy per atom over the bulk metal, in eV", "methods_and_checks": ["Slab DFT in our DFT code, on the lowest flat and heaped clusters that a search with learned potentials and DFT found. Each semilocal method relaxed those, and any hybrid's or VASP's values are single points. A positive binding is a gain. One that breaks or much stretches a bond of the slab counts as reacted, and is used only where no other was found, or where most clusters react. A cluster is heaped if an atom sits on top of others, or stands over 1.2 Å above one and clearly further from the slab, so an upright one counts. Any other is called flat, and can be tilted, puckered or even three-dimensional. Either may be a saddle. This method missed our own marks against measurements. In r²SCAN+rVV10, dimers' binding on metals had a median error of 47% (0.09 eV; always guessing the measured median gives 34%), too strong in 6 of 14, with the right sign in 10 of 11 changes over 0.1 eV. Lone atoms' binding, nearly all on metals, had a median error of 26% (0.53 eV; always guessing the measured median gives 15%), too strong in 21 of 26, with the right sign in 48 of 62 changes over 0.1 eV. Whether the flat cluster of six is the lower gave the observed wetting in 50 of 59 pairs, and wrongly said 'wets' in 9 and 'does not wet' in 0, while guessing that metals alone are wetted gets 50. No nitride, silica or passivated face was among these. The search can miss a form's lowest cluster, and the slab, its mesh or a sheet's cell can be too small. A search of twice the effort from another seed, on 25 random pairs whose surface mostly stays intact, ended over 0.1 eV lower for 8 of 129 structures and as much higher for 1 (by at most 1.2 eV, or 11% of that one's binding against free atoms). It found 6 forms that the first hadn't, and missed 3. With a denser mesh (and a metal one layer thicker) or a wider sheet, the binding per atom of 12 clusters of four against free atoms moved by at most 0.09 eV (2%). Heaped less flat moved by at most 0.11 eV (10% of its mean size), but for one case whose new search missed the lowest heap, by 2.0 eV."], "members": [{"member": "Ag", "r²SCAN+rVV10": 1.14, "RPBE": 0.8, "PBEsol": 1.16}, {"member": "Al", "note": "Its flat form's atoms differ in height by 1.2 Å, so that form isn't a level layer. Its own record lists doubts.", "r²SCAN+rVV10": 0.27, "RPBE": 0.32, "PBEsol": 0.28}, {"member": "Au", "note": "Its own record lists doubts.", "r²SCAN+rVV10": 1.44, "RPBE": 0.78, "PBEsol": 1.38}, {"member": "Co", "note": "Its own record lists doubts.", "r²SCAN+rVV10": 1.74, "RPBE": 1.81}, {"member": "Cu", "note": "Its flat form's atoms differ in height by 1.1 Å, so that form isn't a level layer.", "r²SCAN+rVV10": 1.36, "RPBE": 1.06, "PBEsol": 1.34}, {"member": "Fe", "note": "Its own record lists doubts.", "r²SCAN+rVV10": 1.61, "RPBE": 1.56}, {"member": "Ir", "note": "Its own record lists doubts.", "r²SCAN+rVV10": 2.94, "RPBE": 2.54, "PBEsol": 3.0}, {"member": "Mo", "note": "Its own record lists doubts.", "r²SCAN+rVV10": 2.43, "RPBE": 2.19, "PBEsol": 2.41}, {"member": "Nb", "note": "Its own record lists doubts.", "r²SCAN+rVV10": 1.76, "RPBE": 1.66, "PBEsol": 1.72}, {"member": "Ni", "note": "Its own record lists doubts.", "r²SCAN+rVV10": 1.67, "RPBE": 1.55}, {"member": "Pd", "note": "Its own record lists doubts.", "r²SCAN+rVV10": 1.74, "RPBE": 1.34, "PBEsol": 1.77}, {"member": "Pt", "note": "A reacted structure lies 1.8 eV lower in r²SCAN+rVV10. Its own record lists doubts.", "r²SCAN+rVV10": 2.19, "RPBE": 1.69, "PBEsol": 2.22}, {"member": "Rh", "note": "Its own record lists doubts.", "r²SCAN+rVV10": 2.27, "RPBE": 1.93, "PBEsol": 2.39}, {"member": "Ru", "note": "Its own record lists doubts.", "r²SCAN+rVV10": 2.58, "RPBE": 2.24, "PBEsol": 2.65}, {"member": "Ta", "note": "A reacted structure lies 2.5 eV lower in r²SCAN+rVV10. Its own record lists doubts.", "r²SCAN+rVV10": 2.18, "RPBE": 2.02, "PBEsol": 2.05}, {"member": "Ti", "note": "Its own record lists doubts.", "r²SCAN+rVV10": 0.43, "RPBE": 0.61, "PBEsol": 0.34}, {"member": "W", "note": "Its own record lists doubts.", "r²SCAN+rVV10": 3.04, "RPBE": 2.8, "PBEsol": 2.97}, {"member": "Zn", "note": "Its own record lists doubts.", "r²SCAN+rVV10": 0.68, "RPBE": 0.46, "PBEsol": 0.71}], "agreement": {"margin": 0.04, "RPBE against r²SCAN+rVV10": {"on_each_member's_sign": {"agree": 18, "disagree": 0}, "on_each_pair's_order": {"agree": 140, "disagree": 6, "too_close_to_tell": 7}, "mean_difference": -0.228, "mean_absolute_difference_as_percent_of_the_mean_size": 15.0, "mean_absolute_difference_in_changes_between_members_as_percent_of_their_mean_size": 26.7}, "PBEsol against r²SCAN+rVV10": {"on_each_member's_sign": {"agree": 15, "disagree": 0}, "on_each_pair's_order": {"agree": 100, "disagree": 0, "too_close_to_tell": 5}, "mean_difference": -0.004, "mean_absolute_difference_as_percent_of_the_mean_size": 3.0, "mean_absolute_difference_in_changes_between_members_as_percent_of_their_mean_size": 7.6}}}, {"quantity": "heaped less flat, for the whole cluster (positive if flat is lower), in eV", "methods_and_checks": ["Slab DFT in our DFT code, on the lowest flat and heaped clusters that a search with learned potentials and DFT found. Each semilocal method relaxed those, and any hybrid's or VASP's values are single points. A positive binding is a gain. One that breaks or much stretches a bond of the slab counts as reacted, and is used only where no other was found, or where most clusters react. A cluster is heaped if an atom sits on top of others, or stands over 1.2 Å above one and clearly further from the slab, so an upright one counts. Any other is called flat, and can be tilted, puckered or even three-dimensional. Either may be a saddle. This method missed our own marks against measurements. In r²SCAN+rVV10, dimers' binding on metals had a median error of 47% (0.09 eV; always guessing the measured median gives 34%), too strong in 6 of 14, with the right sign in 10 of 11 changes over 0.1 eV. Lone atoms' binding, nearly all on metals, had a median error of 26% (0.53 eV; always guessing the measured median gives 15%), too strong in 21 of 26, with the right sign in 48 of 62 changes over 0.1 eV. Whether the flat cluster of six is the lower gave the observed wetting in 50 of 59 pairs, and wrongly said 'wets' in 9 and 'does not wet' in 0, while guessing that metals alone are wetted gets 50. No nitride, silica or passivated face was among these. The search can miss a form's lowest cluster, and the slab, its mesh or a sheet's cell can be too small. A search of twice the effort from another seed, on 25 random pairs whose surface mostly stays intact, ended over 0.1 eV lower for 8 of 129 structures and as much higher for 1 (by at most 1.2 eV, or 11% of that one's binding against free atoms). It found 6 forms that the first hadn't, and missed 3. With a denser mesh (and a metal one layer thicker) or a wider sheet, the binding per atom of 12 clusters of four against free atoms moved by at most 0.09 eV (2%). Heaped less flat moved by at most 0.11 eV (10% of its mean size), but for one case whose new search missed the lowest heap, by 2.0 eV."], "members": [{"member": "Al", "note": "Its flat form's atoms differ in height by 1.2 Å, so that form isn't a level layer. Its own record lists doubts.", "r²SCAN+rVV10": -0.11, "RPBE": -0.28, "PBEsol": 0.07}, {"member": "Au", "note": "Its own record lists doubts.", "r²SCAN+rVV10": -0.07, "RPBE": 0.02, "PBEsol": -0.59}, {"member": "Co", "note": "Its own record lists doubts.", "r²SCAN+rVV10": -0.51, "RPBE": -0.7}, {"member": "Cu", "note": "Its flat form's atoms differ in height by 1.1 Å, so that form isn't a level layer.", "r²SCAN+rVV10": -0.94, "RPBE": -1.2, "PBEsol": -1.09}, {"member": "Fe", "note": "Its own record lists doubts.", "r²SCAN+rVV10": -0.78, "RPBE": -0.75}, {"member": "Ir", "note": "Its own record lists doubts.", "r²SCAN+rVV10": -2.18, "RPBE": -2.51, "PBEsol": -1.73}, {"member": "Mn", "note": "Its own record lists doubts.", "r²SCAN+rVV10": 0.09, "RPBE": -0.46, "PBEsol": -0.28}, {"member": "Mo", "note": "Its own record lists doubts.", "r²SCAN+rVV10": -0.12, "RPBE": -0.52, "PBEsol": -0.54}, {"member": "Nb", "note": "Its own record lists doubts.", "r²SCAN+rVV10": -1.38, "RPBE": -1.73, "PBEsol": -2.09}, {"member": "Ni", "note": "Its own record lists doubts.", "r²SCAN+rVV10": -0.12, "RPBE": -0.68}, {"member": "Pd", "note": "Its own record lists doubts.", "r²SCAN+rVV10": -1.48, "RPBE": -1.91, "PBEsol": -1.69}, {"member": "Rh", "note": "Its own record lists doubts.", "r²SCAN+rVV10": -1.78, "PBEsol": -2.03}, {"member": "Ru", "note": "Its own record lists doubts.", "r²SCAN+rVV10": -2.16, "RPBE": -2.99, "PBEsol": -2.62}, {"member": "Sb", "note": "Its flat form's atoms differ in height by 1.0 Å, so that form isn't a level layer.", "r²SCAN+rVV10": -1.88, "PBEsol": -1.84}, {"member": "Ta", "note": "A reacted structure lies 2.5 eV lower in r²SCAN+rVV10. Its own record lists doubts.", "r²SCAN+rVV10": -1.73, "RPBE": -1.96, "PBEsol": -2.61}, {"member": "Ti", "note": "Its own record lists doubts.", "r²SCAN+rVV10": 0.28, "RPBE": 0.0, "PBEsol": 0.53}, {"member": "W", "note": "Its own record lists doubts.", "r²SCAN+rVV10": -0.8, "RPBE": -0.75, "PBEsol": -0.95}, {"member": "Zn", "note": "Its own record lists doubts.", "r²SCAN+rVV10": -0.07, "RPBE": 0.67, "PBEsol": -0.09}], "agreement": {"margin": 0.05, "RPBE against r²SCAN+rVV10": {"on_each_member's_sign": {"agree": 12, "disagree": 2, "too_close_to_tell": 2}, "on_each_pair's_order": {"agree": 99, "disagree": 4, "too_close_to_tell": 17}, "mean_difference": -0.229, "mean_absolute_difference_as_percent_of_the_mean_size": 42.8, "mean_absolute_difference_in_changes_between_members_as_percent_of_their_mean_size": 40.5}, "PBEsol against r²SCAN+rVV10": {"on_each_member's_sign": {"agree": 13, "disagree": 2}, "on_each_pair's_order": {"agree": 84, "disagree": 11, "too_close_to_tell": 10}, "mean_difference": -0.215, "mean_absolute_difference_as_percent_of_the_mean_size": 33.6, "mean_absolute_difference_in_changes_between_members_as_percent_of_their_mean_size": 40.7}}}]}